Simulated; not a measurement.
{"formula": "Ti6SiBi2", "space_group": "P-62m", "property": "plasma frequency and Fermi velocity", "method": {"name": "r²SCAN", "program": "The DFT code and BoltzTraP2 26.3.1", "known_error": "In our tests on 28 metals, its plasma frequencies missed the measured ones by 13% in the median and were mostly too high, most of all in the magnets Fe and FeSn, at 1.7 and 2.6 times the measured."}, "notes": ["BoltzTraP2 interpolated the bands from 712 irreducible k-points. The sums over the Fermi surface are at 300 K, without spin–orbit coupling, averaged over magnetic domains. The plasma frequency is Drude's, unscreened. All electrons are taken to have one mean free path λ, which isn't calculated. Correlations that make electrons heavier are left out.", "These are the figures of the magnetic order that is given, and can change much with that order."], "caution": "The crystal's structure or ground state is in some doubt; see the notes after the results.", "structure": {"cell": {"a": 7.178, "c": 3.757}, "sites": [["Ti", "3f", 0.3739, 0, 0], ["Ti", "3g", 0.7695, 0, 0.5], ["Si", "1a", 0, 0, 0], ["Bi", "2d", "1/3", "2/3", 0.5]], "relaxed_in": "r²SCAN", "starting_structure": "a guess, made by putting other elements into another crystal's structure, and relaxing or resizing it with learned potentials"}, "values": {"plasma_frequency_eV": 1.25, "rms_fermi_velocity_1e5_m_per_s": 1.36, "resistivity_times_mean_free_path_1e-16_ohm_m2": 50.1, "lowest_plasma_frequency_eV": 1.21, "highest_plasma_frequency_eV": 1.32, "resistivity_times_mean_free_path_along_best_axis_1e-16_ohm_m2": 44.0, "resistivity_times_mean_free_path_along_worst_axis_1e-16_ohm_m2": 53.8}, "ground_state": {"method": "r²SCAN", "program": "dft", "energy_above_hull_meV_per_atom": 0, "magnetic_order": "antiferromagnetic", "kind_of_order_is_decided_in_this_method": false}, "notes_on_the_results": {"notes": ["The plasma frequency is 1.21 eV in the ab plane and 1.32 along c, with a root mean square of 1.25. On their own k-mesh, these sums have 0.60 states per eV and atom at the Fermi level.", "The resistivity times λ is 53.8 × 10⁻¹⁶ Ω m² in the ab plane and 44.0 along c, with a harmonic mean of 50.1.", "The remaining notes are on the crystal's structure and ground state.", "The magnetic order is undecided, since the lowest states are too close to rank with confidence. Only some starts reach its moments, and DFT often gives such a metal moments that the real one lacks, so this one's may not be real."]}, "run_times": {"this_property": ["r²SCAN single point with band energies, 8 runs (18 atoms, 384 k-points, spin-polarised): from 2.4 min (bands at 48 k-points) to 4.7 min (bands at 320 k-points) on 16 vCPUs (AMD EPYC), summing to 31 min.", "BoltzTraP2, band interpolation and Boltzmann transport, 4 runs (18 atoms, 20 bands): from 10 s (48 irreducible k-points) to 11 s (298 irreducible k-points) on 4 vCPUs (Intel Xeon), summing to 42 s.", "Together these used 8.3 vCPU-hours."]}}